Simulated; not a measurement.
{"formula": "Cd3(PO4)2", "space_group": "P2_1/c", "property": "band gap", "method": {"name": "HSE06, without phonons or spin–orbit coupling, but for the values that name the coupling", "program": "dft", "known_error": "In our tests on crystals other than halides to which it gave 4 to 6 eV, HSE06 missed 14 measured band gaps by 0.4 eV on average, nearly always too narrow, and 28 edges of absorption by as much, either way."}, "notes": ["Coordinates of k are in the reciprocal axes of the conventional cell."], "caution": "The crystal's structure or ground state is in some doubt; see the notes after the results.", "values": {"band_gap_eV": 4.06, "gap_type": "indirect", "valence_top_at": "zone-boundary point k = (0.5, 0, −1)", "conduction_bottom_at": "Γ", "least_direct_gap_eV": 4.6, "least_direct_gap_at": "Γ", "band_gap_with_spin_orbit_eV": 4.06}, "structure": {"cell": {"a": 5.252, "b": 9.715, "c": 8.609, "beta": 127.88}, "sites": [["Cd", "2a", 0, 0, 0], ["Cd", "4e", 0.1611, 0.1341, 0.6731], ["P", "4e", 0.3248, 0.6855, 0.3233], ["O", "4e", 0.0719, 0.5925, 0.149], ["O", "4e", 0.2137, 0.6632, 0.7824], ["O", "4e", 0.3656, 0.6333, 0.5074], ["O", "4e", 0.3514, 0.173, 0.1436]], "relaxed_in": "r²SCAN", "starting_structure": "a guess, made by putting other elements into another crystal's structure, and relaxing or resizing it with learned potentials"}, "ground_state": {"method": "r²SCAN", "program": "dft", "energy_above_hull_meV_per_atom": 0, "band_gap_eV": 2.92, "magnetic_order": "none"}, "notes_on_the_results": {"notes": ["Spin–orbit coupling doesn't change the gap in r²SCAN on this structure, and so is taken not to change HSE06's.", "The remaining notes are on the crystal's structure and ground state.", "The crystal's relaxation moved far from the starting structure."]}, "run_times": {"this_property": ["HSE06 single point with band energies (26 atoms, 45 k-points, bands at 7 k-points): 56 s on 16 vCPUs (Intel Xeon).", "r²SCAN+SOC single point with band energies (26 atoms, 36 k-points, with a search for the band edges over many further k-points): 24 s on 16 vCPUs (Intel Xeon).", "Together these used 21 vCPU-minutes.", "Of these, the runs added for a study of the band edges with spin–orbit coupling (methods run: r²SCAN+SOC) used 6.4 vCPU-minutes.", "A calculation may also rest on runs that weren't added for it."]}}